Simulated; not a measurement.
{"formula": "Y16Mg3Pd4Al", "space_group": "R3m", "property": "plasma frequency and Fermi velocity", "method": {"name": "r²SCAN", "program": "The DFT code and BoltzTraP2 26.3.1", "known_error": "In our tests on 28 metals, its plasma frequencies missed the measured ones by 13% in the median and were mostly too high, most of all in the magnets Fe and FeSn, at 1.7 and 2.6 times the measured."}, "notes": ["BoltzTraP2 interpolated the bands from 1834 irreducible k-points. The sums over the Fermi surface are at 300 K, without spin–orbit coupling. The plasma frequency is Drude's, unscreened. All electrons are taken to have one mean free path λ, which isn't calculated. Correlations that make electrons heavier are left out."], "structure": {"cell": {"a": 9.79, "c": 23.854}, "sites": [["Y", "3a", 0, 0, 0], ["Y", "9b", 0.1217, 0.8783, 0.6625], ["Y", "9b", 0.1278, 0.8722, 0.4135], ["Y", "9b", 0.1973, 0.8027, 0.7998], ["Y", "9b", 0.2077, 0.7923, 0.9538], ["Y", "9b", 0.2105, 0.7895, 0.2052], ["Mg", "9b", 0.2287, 0.7713, 0.5413], ["Pd", "3a", 0, 0, 0.2057], ["Pd", "9b", 0.1423, 0.8577, 0.0646], ["Al", "3a", 0, 0, 0.7674]], "relaxed_in": "r²SCAN", "starting_structure": "a guess, made by putting other elements into another crystal's structure, and relaxing or resizing it with learned potentials"}, "values": {"plasma_frequency_eV": 1.22, "rms_fermi_velocity_1e5_m_per_s": 1.32, "resistivity_times_mean_free_path_1e-16_ohm_m2": 49.2, "lowest_plasma_frequency_eV": 1.17, "highest_plasma_frequency_eV": 1.25, "resistivity_times_mean_free_path_along_best_axis_1e-16_ohm_m2": 47.4, "resistivity_times_mean_free_path_along_worst_axis_1e-16_ohm_m2": 53.3}, "ground_state": {"method": "r²SCAN", "program": "dft", "energy_above_hull_meV_per_atom": 0, "magnetic_order": "none"}, "notes_on_the_results": {"notes": ["The plasma frequency is 1.25 eV in the ab plane and 1.17 along c, with a root mean square of 1.22. On their own k-mesh, these sums have 0.91 states per eV and atom at the Fermi level.", "The resistivity times λ is 47.4 × 10⁻¹⁶ Ω m² in the ab plane and 53.3 along c, with a harmonic mean of 49.2."]}, "run_times": {"this_property": ["r²SCAN single point with band energies, 13 runs (24 atoms, 4×4×4 k-mesh): from 19 s (bands at 19 k-points) to 3.8 min (bands at 670 k-points) on 16 vCPUs, summing to 28 min.", "BoltzTraP2, band interpolation and Boltzmann transport, 6 runs (24 atoms, 14 bands): from 5 s (19 irreducible k-points) to 30 s (1,834 irreducible k-points) on 4 vCPUs (AMD EPYC), summing to 57 s.", "Together these used 7.5 vCPU-hours."]}}